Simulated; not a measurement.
{"series": "Adsorption of In(NMe2)3 on bixbyite In₂O₃(111)", "what_changes": "how the surface is ended", "about": "These values are gathered from the members' own records, and the series may have further members that aren't given here. A pair of members is compared in the methods that have both. The methods disagree on it if two put it in opposite orders, each by more than any stated margin, and it's otherwise too close to tell if one is within that margin. Signs are counted likewise. A percentage is null where the mean size is within the margin. Agreement between methods doesn't show that they're right.", "quantities": [{"quantity": "adsorption energy, in eV", "methods_and_checks": ["Plane-wave PAW DFT, with one adsorbate in a periodic slab's cell. A learned potential proposed the poses, r²SCAN+rVV10 relaxed the best, and the other functionals took its lowest structure, which they relaxed again on metals and left as it was elsewhere, so another form may be lower in them. Each value is for the lowest structure found in which the adsorbate stays whole, counted from the clean slab and the free adsorbate, and is negative for binding. A member that reacted in every start, or in effect in its lowest structure, is missing. Reactions weren't searched for and no barrier was calculated, so a member with no remark on a lower product may be only metastable too. Members can also differ in their cell, as each one's coverage shows, and unlike surfaces in their slab's thickness and in how fully they're ended."], "members": [{"member": "bare bixbyite In₂O₃(111)", "note": "0.6 per nm²; In bonded to the surface's O at 2.15 Å; counted from the monomer, though its vapour can be largely dimers; its class is unchecked against measurements", "r²SCAN+rVV10": -4.04, "rev-vdW-DF2": -3.27, "RPBE-D3": -3.0, "HSE06-D3": -4.02, "ωB97M-V": -4.11}, {"member": "fluorinated bixbyite In₂O₃(111), with 10.1 F per nm²", "note": "0.6 per nm²; N bonded to the surface's In at 2.23 Å, with 2 In–F bonds of the slab opened; counted from the monomer, though its vapour can be largely dimers; its class is unchecked against measurements; its own record has a doubt", "r²SCAN+rVV10": -3.94, "rev-vdW-DF2": -3.31, "RPBE-D3": -2.81, "HSE06-D3": -3.84}, {"member": "hydroxylated bixbyite In₂O₃(111), with 3.4 bridging OH per nm²", "note": "0.6 per nm²; In bonded to the surface's O at 2.21 Å, hydrogen-bonded, with 1 In–O bond of the slab opened; counted from the monomer, though its vapour can be largely dimers; the search also met a lower product of a reaction, at -3.37 eV in r²SCAN+rVV10; its class is unchecked against measurements", "r²SCAN+rVV10": -3.32, "rev-vdW-DF2": -2.63, "RPBE-D3": -2.41, "HSE06-D3": -3.15, "ωB97M-V": -3.22}], "agreement": {"margin": 0.05, "all methods": {"on_each_member's_sign": {"agree": 3, "disagree": 0}, "on_each_pair's_order": {"agree": 2, "disagree": 0, "too_close_to_tell": 1}}, "rev-vdW-DF2 against r²SCAN+rVV10": {"on_each_member's_sign": {"agree": 3, "disagree": 0}, "on_each_pair's_order": {"agree": 2, "disagree": 0, "too_close_to_tell": 1}, "mean_difference": 0.697, "mean_absolute_difference_as_percent_of_the_mean_size": 18.5, "mean_absolute_difference_in_changes_between_members_as_percent_of_their_mean_size": 19.4}, "RPBE-D3 against r²SCAN+rVV10": {"on_each_member's_sign": {"agree": 3, "disagree": 0}, "on_each_pair's_order": {"agree": 3, "disagree": 0}, "mean_difference": 1.03, "mean_absolute_difference_as_percent_of_the_mean_size": 27.3, "mean_absolute_difference_in_changes_between_members_as_percent_of_their_mean_size": 30.6}, "HSE06-D3 against r²SCAN+rVV10": {"on_each_member's_sign": {"agree": 3, "disagree": 0}, "on_each_pair's_order": {"agree": 3, "disagree": 0}, "mean_difference": 0.0967, "mean_absolute_difference_as_percent_of_the_mean_size": 2.6, "mean_absolute_difference_in_changes_between_members_as_percent_of_their_mean_size": 20.8}, "ωB97M-V against r²SCAN+rVV10": {"on_each_member's_sign": {"agree": 2, "disagree": 0}, "on_each_pair's_order": {"agree": 1, "disagree": 0}, "mean_difference": 0.015, "mean_absolute_difference_as_percent_of_the_mean_size": 2.3, "mean_absolute_difference_in_changes_between_members_as_percent_of_their_mean_size": 23.6}}}]}